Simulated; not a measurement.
{"formula": "Ac2GeMoO8", "space_group": "I-4", "property": "band gap", "method": {"name": "HSE06, without phonons or spin–orbit coupling, but for the values that name the coupling", "program": "dft", "known_error": "In our tests on 25 oxides of early transition metals to which it gave 2 to 4 eV, HSE06 missed the measured gap, mostly an edge of absorption, by 0.4 eV on average, and was usually too wide."}, "notes": ["HSE06's band edges were sought on its k-mesh, at points where the ground state's bands lie at or near their edges, and where its own levels pointed to a narrower gap. So a place that symmetry doesn't fix is usually taken from those bands, and is only rough.", "The change that spin–orbit coupling makes to the gap is from HSE06 made self-consistent with it.", "Coordinates of k are in the reciprocal axes of the conventional cell."], "structure": {"cell": {"a": 5.393, "c": 12.134}, "sites": [["Ac", "2a", 0, 0, 0], ["Ac", "2c", 0, 0.5, 0.25], ["Ge", "2b", 0, 0, 0.5], ["Mo", "2d", 0, 0.5, 0.75], ["O", "8g", 0.1289, 0.2527, 0.8269], ["O", "8g", 0.1409, 0.7646, 0.4181]], "relaxed_in": "r²SCAN", "starting_structure": "a guess, made by putting other elements into another crystal's structure, and relaxing or resizing it with learned potentials"}, "values": {"band_gap_eV": 3.91, "gap_type": "indirect", "valence_top_at": "near k = (0.28, 0.21, 1)", "conduction_bottom_at": "zone-boundary point k = (0.5, 0.5, 0)", "least_direct_gap_eV": 3.97, "least_direct_gap_at": "Γ", "band_gap_with_spin_orbit_eV": 3.85, "least_direct_gap_with_spin_orbit_eV": 3.9}, "ground_state": {"method": "r²SCAN", "program": "dft", "energy_above_hull_meV_per_atom": 0, "band_gap_eV": 2.83, "band_gap_with_spin_orbit_eV": 2.79, "magnetic_order": "none"}, "run_times": {"this_property": ["HSE06 single point with band energies, 2 runs (12 atoms): 23 s (75 k-points, bands at 5 k-points) and 26 s (3×3×3 k-mesh, bands at 2 k-points) on 16 vCPUs.", "HSE06+SOC single point with band energies (12 atoms, 3×3×3 k-mesh, bands at 2 k-points): 6.1 min on 32 vCPUs (Intel Xeon).", "Together these used 3.5 vCPU-hours."]}}